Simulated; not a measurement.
{"material": "epitaxial SrTiO₃ on Ge(001), with 0 added O atoms", "what": "A dielectric film's permittivity, and the inverse capacitance of its ideal interface, calculated in r²SCAN+rVV10", "check_against_measurements": "Neither the interface capacitance nor the permittivity was checked against measurements on such a channel. On six capacitors the same method's interface capacitance failed its check, doing worse than guessing. So it is only this model interface's, and shouldn't be taken for a real device's.", "starting_cell": "A slab has 20 Å of the channel, at r²SCAN's lattice from VASP, under 15 Å of the insulator, in a cell of 65 Å² with vacuum on both sides. Hydrogen closes the channel's back, and one of its deep planes is held. The film's crystal is of the Pm-3m type, strained in the plane by +2.9%. The channel's top atoms form rows of dimers, with half a layer of Sr in their troughs, and the film begins and ends with a plane of its alkaline-earth oxide. The interface has no added oxygen, or one O on each atom of a dimer (four a cell), or one within each dimer too (six). Each was started at three shifts. r²SCAN in our DFT code (PAW, 500 eV) relaxed 9 slabs, to 0.04 eV/Å. The lowest sound one with each amount of oxygen is kept. This one is 5.0 eV above the lowest that was kept, in r²SCAN, with oxygen priced where Ge and quartz-like GeO₂ coexist. The runs that made it aren't among those below.", "relaxation": "r²SCAN+rVV10 in our DFT code relaxed that cell again, to 0.01 eV/Å, on r²SCAN's lattice, at which it leaves the channel in slight tension (about 0.6% in Ge), with no spin and with only its lowest 3 Å held. No atom moved more than 0.35 Å. It wasn't searched for unstable modes.", "warnings": ["The channel is only about 2 to 3 nm thick, so it is a quantum well and not a wafer's inversion layer. The inverse capacitance includes the carriers' depth in it, and so depends on its thickness, on their sign and density, and on whether the interface holds them. In many such cells they spread through the whole well.", "The k-mesh is too coarse to resolve the subbands away from Γ, or any other valleys, and there is no spin–orbit coupling. Neither effect was tested."], "definitions": "The permittivity is along the film's normal. For a film of thickness t, 1/C per area is t/(ε ε₀) plus this one interface's inverse capacitance, and a capacitor's other interface adds its own. t counts from an arbitrary plane between the two sides, at the height 29.15 Å in the structure below, and each Å by which that plane is moved into the film adds 11.29/ε m²/F. A negative value only means that the film acts thinner than t. The added oxide thickness is the same quantity in Å of SiO₂. The channel's quantum capacitance is left out, and is a further term in series, which can be far larger.", "with_relaxed_ions": {"method": "r²SCAN+rVV10, on 3×3 k-points with 0.026 eV of Fermi–Dirac smearing. A charged sheet over the film draws in 3×10¹² holes per cm², and the values come from a straight line through the potential's change in the film. The ions relax in its field, at 0 K, with the film free along its normal and in shear but clamped in its plane. Constant forces cancel those that the first relaxation left.", "program": "Our DFT code (PAW, 500 eV)", "known_error": "The inverse capacitance depends on the model by several m²/F. Two of CaF₂ on Si(111), with 20 and 30 Å of Si, differ by 3.2. Four of SiO₂ on Si(001), with different bonding, were nearly 5 apart in a trial, which missed our bar of 2.9. The permittivity's error is unknown here. In thicker, unstrained crystalline films on metals it was a median of 4% from measurements, but four of five above 30 were 18 to 110% too high.", "warnings": ["Some of these results are doubtful; see the notes after them."], "why_null": "The film is too thin or uneven for one permittivity, which varies by 82% in its middle.", "errors_from_the_lines_bend_and_any_leak_alone": {"permittivity": 60.0, "inverse_capacitance_m2_per_F": 0.9}, "static_permittivity": null, "inverse_interface_capacitance_m2_per_F": 8.9, "added_oxide_thickness_A": 3.1, "notes_on_the_results": {"warnings": ["The gate stack's results may be inaccurate because the permittivity varies by 81.8% near the middle of the film. Use a thicker film of one material.", "So high a permittivity rests on a soft mode, and is very sensitive to the lattice and the temperature."]}}, "with_frozen_ions": {"method": "r²SCAN+rVV10, on 3×3 k-points with 0.026 eV of Fermi–Dirac smearing. A charged sheet over the film draws in 3×10¹² holes per cm², and the values come from a straight line through the potential's change in the film. The ions are frozen.", "program": "Our DFT code (PAW, 500 eV)", "known_error": "The inverse capacitance depends on the model by several m²/F. Two of CaF₂ on Si(111), with 20 and 30 Å of Si, differ by 3.2. Four of SiO₂ on Si(001), with different bonding, were nearly 5 apart in a trial, which missed our bar of 2.9. The permittivity's error is unknown here. In thicker, unstrained crystalline films on metals it was 5% too high on average.", "warnings": ["Some of these results are doubtful; see the notes after them."], "why_null": "The film is too thin or uneven for one permittivity, which varies by 5% in its middle.", "errors_from_the_lines_bend_and_any_leak_alone": {"permittivity": 0.3, "inverse_capacitance_m2_per_F": 0.7}, "electronic_permittivity": null, "inverse_interface_capacitance_m2_per_F": 9.7, "added_oxide_thickness_A": 3.4, "notes_on_the_results": {"warnings": ["The gate stack's results may be inaccurate because the permittivity varies by 4.7% near the middle of the film. Use a thicker film of one material."]}}, "structure": {"about": "As relaxed above.", "cell_in_the_plane_A": [[8.033, 0.0], [0.0, 8.033]], "symbols": "Ge Ge Ge Ge Ge Ge Ge Ge Ge Ge Ge Ge Ge Ge Ge Ge Ge Ge Ge Ge Ge Ge Ge Ge Ge Ge Ge Ge Ge Ge Ge Ge Ge Ge Ge Ge Ge Ge Ge Ge Ge Ge Ge Ge Ge Ge Ge Ge Ge Ge Ge Ge Ge Ge Ge Ge Ge Ge Ge Ge H H H H H H H H Sr Sr O O O Sr O Sr Sr Sr Ti Ti O O Ti O Ti O O O O O O O O Sr O Sr Sr Sr Ti Ti O O Ti O Ti O O O O O O O O Sr O Sr Sr Sr Ti Ti O O Ti O Ti O O O O O O O O Sr O Sr Sr Sr", "positions_A": "0.65 4.01 27.24; 0.65 -0.01 27.24; 3.36 -0.01 27.23; 3.36 4.00 27.23; 0.20 6.02 25.75; 0.20 2.00 25.75; 3.81 6.02 25.75; 3.81 2.00 25.74; 2.00 6.02 24.14; 2.00 2.00 24.14; 6.02 6.02 24.48; 6.02 2.00 24.48; 2.01 4.01 22.79; 2.00 -0.01 22.79; 6.02 -0.01 23.03; 6.02 4.01 23.03; -0.06 4.01 21.50; -0.06 -0.01 21.50; 4.07 -0.01 21.51; 4.07 4.01 21.51; -0.04 6.02 20.10; -0.04 2.00 20.10; 4.06 6.02 20.10; 4.06 2.00 20.10; 2.01 6.02 18.73; 2.01 2.00 18.73; 6.02 6.02 18.65; 6.02 2.00 18.65; 2.01 4.01 17.31; 2.01 -0.01 17.31; 6.02 -0.01 17.26; 6.02 4.01 17.26; 0.01 4.01 15.88; 0.01 -0.01 15.88; 4.00 -0.01 15.88; 4.00 4.01 15.88; 0.01 6.02 14.47; 0.01 2.00 14.47; 4.01 6.02 14.47; 4.01 2.00 14.47; 2.01 6.02 13.06; 2.01 2.00 13.06; 6.02 6.02 13.07; 6.02 2.00 13.07; 2.01 4.01 11.65; 2.01 0.00 11.65; 6.02 0.00 11.66; 6.02 4.01 11.66; 0.00 4.01 10.25; 0.00 0.00 10.25; 4.02 0.00 10.25; 4.02 4.01 10.25; 0.00 6.02 8.85; 0.00 2.00 8.85; 4.02 6.02 8.85; 4.02 2.00 8.85; 2.01 6.02 7.47; 2.01 2.01 7.47; 6.02 6.02 7.47; 6.02 2.01 7.47; 2.01 4.83 6.50; 2.01 7.22 6.50; 2.01 3.21 6.50; 2.01 0.81 6.50; 6.02 4.83 6.50; 6.02 7.22 6.50; 6.02 0.81 6.50; 6.02 3.21 6.50; 6.01 6.01 27.98; 6.03 1.98 27.98; 2.20 1.93 41.90; 1.93 6.20 41.90; 5.94 2.17 41.90; -0.04 7.86 41.67; 6.20 5.94 41.90; -0.16 3.97 41.67; 3.85 7.99 41.67; 3.97 3.85 41.67; 1.90 1.91 40.04; 1.92 5.91 40.04; 2.00 8.05 39.89; 1.97 4.02 40.11; 5.93 1.89 40.04; 0.01 1.96 40.11; 5.92 5.92 40.04; 0.02 6.01 39.90; 5.99 8.03 40.10; 6.02 4.03 39.89; 4.04 2.00 39.88; 4.03 5.98 40.10; 1.93 2.16 38.09; 2.16 5.95 38.09; 6.20 1.93 38.07; -0.09 7.94 38.03; 5.96 6.17 38.07; -0.08 3.91 38.02; 3.93 7.93 38.03; 3.91 3.93 38.03; 1.89 1.89 36.17; 1.90 5.90 36.17; 1.99 8.06 36.28; 2.00 4.04 36.09; 5.92 1.89 36.17; 0.03 2.00 36.05; 5.91 5.91 36.17; 0.02 6.00 36.25; 6.02 8.05 36.05; 6.01 4.04 36.24; 4.06 1.99 36.29; 4.05 6.01 36.08; 2.20 1.95 34.29; 1.97 6.16 34.29; 5.94 2.14 34.22; -0.08 7.92 34.28; 6.14 5.96 34.22; -0.11 3.94 34.28; 3.92 7.94 34.28; 3.94 3.92 34.29; 1.91 1.91 32.33; 1.89 5.93 32.33; 1.98 8.04 32.32; 1.98 4.03 32.48; 5.92 1.90 32.29; 0.01 1.99 32.45; 5.93 5.91 32.28; 0.00 6.00 32.27; 6.02 8.06 32.36; 6.01 4.04 32.19; 4.05 1.98 32.23; 4.06 6.01 32.40; 1.95 2.11 30.51; 2.11 5.97 30.51; 6.20 1.96 30.32; 0.00 7.99 30.63; 5.98 6.16 30.31; 0.06 3.89 30.63; 3.85 7.91 30.61; 3.78 3.97 30.61"}, "run_times": ["r²SCAN+rVV10 relaxation of the stack in our DFT code (138 atoms): 794 s on 16 vCPUs (AMD EPYC).", "r²SCAN+rVV10 gating of the stack with frozen ions in our DFT code (138 atoms): 881 s on 16 vCPUs (AMD EPYC).", "r²SCAN+rVV10 gating of the stack with relaxed ions in our DFT code (138 atoms): 2,442 s on 32 vCPUs (AMD EPYC)."]}